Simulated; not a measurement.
{"formula": "Ba3HfIr2O9", "space_group": "P6_3/mmc", "property": "phonon spectrum", "method": {"name": "harmonic phonons by finite displacements in r²SCAN", "program": "The DFT code for the forces and phonopy 4.13 for the interpolation, with our own scripts for the force constants and sums", "known_error": "In our tests on crystals that r²SCAN makes metals without moments, the entropy at 298 K was typically 2% from the measured one and at worst 13% too low (13 crystals), the highest optical frequency at Γ, without any longitudinal shift, typically 4% and at worst 14% (14), and the zone's boundary wasn't tested."}, "notes": ["The force constants are from frozen waves at 4 distinct wavevectors, on a superlattice that is at least 11 Å across.", "The electrons are smeared by 0.15 eV, which weakens any anomaly that comes from the Fermi surface.", "The sums over the modes are given whether or not the crystal survives to each temperature, and leave out anharmonicity, thermal expansion and the electrons' part.", "The k-points can move a metal's low modes far: in our tests a denser mesh raised one by half in one metal, and made a large imaginary one real in another.", "An instability that the Fermi surface causes between the calculated wavevectors could be missed, as could a weak one to a uniform strain.", "The Debye temperature is that of a Debye spectrum with the same mean frequency, and can lie far from the usual one, which rests on the sound waves.", "The dispersion's lines are in the reciprocal axes of the conventional cell, and run from Γ up to the wave that doubles the primitive cell. A point with * is interpolated, which is least sure for the lowest branches, and can make a real mode imaginary.", "The values leave out spin–orbit coupling.", "The remaining notes are on the crystal's structure and ground state.", "The ground state's band edges weren't searched for again with spin–orbit coupling, so its gap with that may be too wide. The ground state's two gaps alone don't show whether spin–orbit coupling has inverted the bands."], "caution": "Some of these results are doubtful; see the notes after them.", "values": {"has_imaginary_modes": false, "highest_frequency_cm-1": 800, "optical_frequencies_at_gamma_cm-1": [57, 57, 68, 68, 89, 91, 93, 93, 94, 96, 96, 100, 106, 111, 111, 114, 117, 117, 118, 118, 120, 120, 125, 132, 132, 134, 143, 155, 155, 175, 175, 182, 196, 200, 200, 211, 215, 215, 229, 229, 241, 252, 252, 252, 265, 284, 284, 306, 306, 309, 309, 325, 330, 337, 339, 339, 355, 355, 359, 359, 372, 375, 390, 437, 437, 441, 441, 468, 494, 558, 558, 584, 584, 601, 601, 606, 621, 633, 633, 638, 643, 643, 652, 652, 658, 796, 800], "frequencies_at_zone_boundary_cm-1": {"A": [32, 32, 32, 32, 64, 64, 81, 81, 81, 81, 95, 95, 98, 98, 107, 107, 107, 107, 115, 115, 115, 115, 117, 117, 128, 128, 128, 128, 147, 147, 165, 165, 165, 165, 182, 182, 205, 205, 205, 205, 244, 244, 244, 244, 244, 244, 244, 244, 290, 290, 290, 290, 329, 329, 329, 329, 332, 332, 352, 352, 357, 357, 357, 357, 385, 385, 439, 439, 439, 439, 484, 484, 568, 568, 568, 568, 617, 617, 619, 619, 619, 619, 645, 645, 649, 649, 649, 649, 798, 798], "M": [74, 74, 77, 77, 79, 82, 84, 90, 93, 94, 94, 95, 97, 98, 102, 105, 107, 107, 113, 116, 119, 126, 132, 133, 137, 141, 143, 153, 162, 165, 171, 172, 175, 182, 184, 205, 211, 214, 218, 229, 239, 254, 256, 259, 271, 280, 280, 283, 286, 295, 296, 319, 321, 323, 324, 327, 329, 332, 353, 354, 357, 364, 367, 373, 388, 391, 439, 441, 442, 456, 465, 465, 560, 574, 580, 582, 587, 594, 600, 608, 630, 639, 644, 653, 653, 661, 670, 686, 781, 786], "L": [76, 76, 78, 78, 78, 78, 88, 88, 93, 93, 95, 95, 96, 96, 104, 104, 109, 109, 112, 112, 128, 128, 132, 132, 134, 134, 156, 156, 163, 163, 164, 164, 179, 179, 191, 191, 220, 220, 222, 222, 240, 240, 264, 264, 270, 270, 285, 285, 296, 296, 306, 306, 312, 312, 327, 327, 334, 334, 359, 359, 360, 360, 367, 367, 389, 389, 440, 440, 449, 449, 465, 465, 568, 568, 580, 580, 587, 587, 617, 617, 623, 623, 650, 650, 658, 658, 680, 680, 784, 784]}, "dispersion_cm-1": {"(ζ, 0, 0)": {"ζ = 0": [0, 0, 0, 57, 57, 68, 68, 89, 91, 93, 93, 94, 96, 96, 100, 106, 111, 111, 114, 117, 117, 118, 118, 120, 120, 125, 132, 132, 134, 143, 155, 155, 175, 175, 182, 196, 200, 200, 211, 215, 215, 229, 229, 241, 252, 252, 252, 265, 284, 284, 306, 306, 309, 309, 325, 330, 337, 339, 339, 355, 355, 359, 359, 372, 375, 390, 437, 437, 441, 441, 468, 494, 558, 558, 584, 584, 601, 601, 606, 621, 633, 633, 638, 643, 643, 652, 652, 658, 796, 800], "ζ = 1/4*": [46, 49, 72, 74, 75, 75, 80, 86, 88, 95, 96, 98, 100, 100, 103, 105, 106, 109, 114, 114, 115, 119, 120, 126, 132, 134, 134, 142, 148, 158, 159, 176, 176, 182, 188, 188, 197, 209, 220, 221, 234, 241, 248, 250, 253, 254, 271, 274, 286, 293, 302, 303, 316, 322, 327, 330, 335, 346, 347, 348, 357, 359, 363, 376, 377, 386, 439, 440, 440, 446, 466, 483, 560, 575, 582, 592, 600, 601, 602, 605, 616, 632, 636, 644, 646, 652, 673, 680, 788, 793], "ζ = 1/2": [74, 74, 77, 77, 79, 82, 84, 90, 93, 94, 94, 95, 97, 98, 102, 105, 107, 107, 113, 116, 119, 126, 132, 133, 137, 141, 143, 153, 162, 165, 171, 172, 175, 182, 184, 205, 211, 214, 218, 229, 239, 254, 256, 259, 271, 280, 280, 283, 286, 295, 296, 319, 321, 323, 324, 327, 329, 332, 353, 354, 357, 364, 367, 373, 388, 391, 439, 441, 442, 456, 465, 465, 560, 574, 580, 582, 587, 594, 600, 608, 630, 639, 644, 653, 653, 661, 670, 686, 781, 786]}, "(ζ, ζ, 0)": {"ζ = 0": [0, 0, 0, 57, 57, 68, 68, 89, 91, 93, 93, 94, 96, 96, 100, 106, 111, 111, 114, 117, 117, 118, 118, 120, 120, 125, 132, 132, 134, 143, 155, 155, 175, 175, 182, 196, 200, 200, 211, 215, 215, 229, 229, 241, 252, 252, 252, 265, 284, 284, 306, 306, 309, 309, 325, 330, 337, 339, 339, 355, 355, 359, 359, 372, 375, 390, 437, 437, 441, 441, 468, 494, 558, 558, 584, 584, 601, 601, 606, 621, 633, 633, 638, 643, 643, 652, 652, 658, 796, 800], "ζ = 1/3*": [74, 74, 79, 79, 82, 82, 88, 93, 93, 95, 95, 97, 101, 101, 104, 104, 104, 110, 111, 111, 119, 128, 136, 136, 144, 149, 149, 162, 166, 166, 168, 172, 176, 176, 190, 190, 224, 224, 230, 230, 230, 242, 242, 263, 287, 288, 288, 289, 297, 297, 305, 305, 308, 311, 329, 329, 331, 339, 354, 355, 355, 369, 377, 377, 380, 380, 435, 446, 449, 449, 461, 461, 566, 578, 578, 589, 589, 591, 604, 604, 616, 632, 637, 637, 671, 671, 684, 684, 781, 787], "ζ = 1/2": [74, 74, 77, 77, 79, 82, 84, 90, 93, 94, 94, 95, 97, 98, 102, 105, 107, 107, 113, 116, 119, 126, 132, 133, 137, 141, 143, 153, 162, 165, 171, 172, 175, 182, 184, 205, 211, 214, 218, 229, 239, 254, 256, 259, 271, 280, 280, 283, 286, 295, 296, 319, 321, 323, 324, 327, 329, 332, 353, 354, 357, 364, 367, 373, 388, 391, 439, 441, 442, 456, 465, 465, 560, 574, 580, 582, 587, 594, 600, 608, 630, 639, 644, 653, 653, 661, 670, 686, 781, 786]}, "(0, 0, ζ)": {"ζ = 0": [0, 0, 0, 57, 57, 68, 68, 89, 91, 93, 93, 94, 96, 96, 100, 106, 111, 111, 114, 117, 117, 118, 118, 120, 120, 125, 132, 132, 134, 143, 155, 155, 175, 175, 182, 196, 200, 200, 211, 215, 215, 229, 229, 241, 252, 252, 252, 265, 284, 284, 306, 306, 309, 309, 325, 330, 337, 339, 339, 355, 355, 359, 359, 372, 375, 390, 437, 437, 441, 441, 468, 494, 558, 558, 584, 584, 601, 601, 606, 621, 633, 633, 638, 643, 643, 652, 652, 658, 796, 800], "ζ = 1/4*": [16, 16, 33, 47, 47, 74, 74, 85, 88, 88, 91, 95, 99, 101, 101, 107, 110, 110, 110, 116, 116, 116, 116, 122, 123, 123, 131, 131, 131, 158, 158, 162, 167, 172, 172, 193, 201, 201, 210, 210, 224, 236, 236, 241, 249, 250, 250, 259, 285, 285, 297, 297, 319, 319, 327, 336, 336, 336, 338, 356, 356, 358, 358, 364, 380, 389, 438, 438, 440, 440, 473, 491, 561, 561, 577, 577, 608, 608, 610, 620, 628, 628, 640, 646, 646, 651, 651, 654, 796, 799], "ζ = 1/2": [32, 32, 32, 32, 64, 64, 81, 81, 81, 81, 95, 95, 98, 98, 107, 107, 107, 107, 115, 115, 115, 115, 117, 117, 128, 128, 128, 128, 147, 147, 165, 165, 165, 165, 182, 182, 205, 205, 205, 205, 244, 244, 244, 244, 244, 244, 244, 244, 290, 290, 290, 290, 329, 329, 329, 329, 332, 332, 352, 352, 357, 357, 357, 357, 385, 385, 439, 439, 439, 439, 484, 484, 568, 568, 568, 568, 617, 617, 619, 619, 619, 619, 645, 645, 649, 649, 649, 649, 798, 798]}}, "density_of_states": {"bin_width_cm-1": 40, "percent_of_modes": [0, 6, 18, 8, 8, 5, 7, 7, 9, 5, 2, 5, 0, 0, 6, 6, 4, 1, 0, 2]}, "mean_frequency_cm-1": 305, "mean_frequency_by_element_cm-1": {"Ba": 102, "Hf": 163, "Ir": 202, "O": 412}, "debye_temperature_of_the_mean_frequency_K": 586, "widest_gap_cm-1": 95, "branch_groups": [{"branches": 66, "range_cm-1": [0, 391], "kinetic_energy_percent": {"O": 47, "Ba": 27, "Ir": 17}}, {"branches": 6, "range_cm-1": [435, 494], "kinetic_energy_percent": {"O": 92}}, {"branches": 16, "range_cm-1": [558, 686], "kinetic_energy_percent": {"O": 96}}, {"branches": 2, "range_cm-1": [781, 800], "kinetic_energy_percent": {"O": 99}}], "zero_point_energy_meV_per_atom": 56.8, "vibrational_free_energy_meV_per_atom": {"50 K": 56, "100 K": 54, "200 K": 42, "298 K": 21, "600 K": -80, "1000 K": -271}, "vibrational_entropy_J_per_K_mol_atoms": {"50 K": 2.1, "100 K": 7.1, "200 K": 16.5, "298 K": 23.9, "600 K": 39.4, "1000 K": 51.7}, "isochoric_heat_capacity_J_per_K_mol_atoms": {"50 K": 4.6, "100 K": 10.2, "200 K": 16.9, "298 K": 20.2, "600 K": 23.5, "1000 K": 24.4}, "isochoric_specific_heat_at_298_K_J_per_g_K": 0.271, "mean_on_site_force_constant_N_per_m": {"Ba": 92, "Hf": 332, "Ir": 651, "O": 190}, "rms_displacement_along_one_axis_at_298_K_Å": {"Ba": 0.08, "Hf": 0.054, "Ir": 0.05, "O": 0.083}, "rms_displacement_along_one_axis_at_0_K_Å": {"Ba": 0.036, "Hf": 0.026, "Ir": 0.025, "O": 0.057}, "rms_displacement_by_axis_at_298_K_Å": {"Ba": {"c": 0.084, "perpendicular to c": 0.078}, "Hf": {"c": 0.052, "perpendicular to c": 0.054}, "Ir": {"c": 0.048, "perpendicular to c": 0.051}, "O": {"c": 0.081, "perpendicular to c": 0.083}}}, "structure": {"cell": {"a": 5.799, "c": 14.275}, "sites": [["Ba", "2b", 0, 0, 0.25], ["Ba", "4f", "1/3", "2/3", 0.0935], ["Hf", "2a", 0, 0, 0], ["Ir", "4f", "1/3", "2/3", 0.6638], ["O", "6h", 0.506, 0.012, 0.25], ["O", "12k", 0.1695, 0.339, 0.5825]], "relaxed_in": "r²SCAN", "starting_structure": "a guess, made by putting other elements into another crystal's structure, and relaxing or resizing it with learned potentials"}, "ground_state": {"method": "r²SCAN", "program": "dft", "energy_above_hull_meV_per_atom": 0, "magnetic_order": "none"}, "notes_on_the_results": {"notes": ["The zone's boundary is listed only where a wave doubles the cell. The softest mode there has 38% of its kinetic energy on Ba, 31% on Ir, 18% on Hf and 14% on O, and moves the atoms mostly perpendicular to c.", "It's calculated as a metal, without LO–TO splitting, so if the real crystal has a gap, the top of each band of modes may be too low.", "The remaining notes are on the crystal's structure and ground state.", "The ground state's bands, in r²SCAN, touch or overlap only slightly, and that functional can close a real gap."]}, "run_times": {"this_property": ["r²SCAN single point, 50 runs: from 36 s (30 atoms, 400 k-points) to 13 min (60 atoms, 200 k-points) on 16 vCPUs (Intel Xeon), summing to 4.8 h.", "phonopy, phonon spectrum and thermal properties from given force constants (30 atoms): 3 s on 4 vCPUs (AMD EPYC).", "phonopy, phonon density of states from given force constants (30 atoms): 2 s on 4 vCPUs (AMD EPYC).", "phonopy, phonon dispersion from given force constants (30 atoms): 2 s on 4 vCPUs (AMD EPYC).", "Together these used 76 vCPU-hours."]}}